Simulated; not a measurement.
{"series": "Selective deposition: MoO₂Cl₂ [dichlorodioxomolybdenum] on a layer of Si(nPr)(OMe)₃ [trimethoxy(propyl)silane] on each surface", "what_changes": "the surface", "about": "These values are gathered from the members' own records, and the series may have further members that aren't given here. A pair of members is compared in the methods that have both. The methods disagree on it if two put it in opposite orders, each by more than any stated margin, and it's otherwise too close to tell if one is within that margin. Signs are counted likewise. A percentage is null where the mean size is within the margin. Agreement between methods doesn't show that they're right.", "quantities": [{"quantity": "the whole precursor's adsorption energy on the full layer, in eV", "methods_and_checks": ["Plane-wave PAW DFT on slabs in the DFT code. Learned potentials proposed the structures, r²SCAN+rVV10 converged them, and any other method is a single point on those. Energies have no zero-point terms. Each member has the fastest of its searched reactions, by transition-state theory at 250 °C and 10 Pa, so the sort can change along the series. A product can fall back until its by-product leaves, or until a further step uses it up, which is assumed to take a second. An H atom that splits off an arriving molecule on a metal is assumed not to return. The layer is one packing in a small periodic cell, on an ideal slab, and a missing molecule repeats in every cell. A real layer has a range of gaps, and boundaries and dirt, and can spread aside to make room. A co-reactant can also change it, as by hydrolysing a silane's remaining ligands. So these numbers don't say whether a real film grows. No barrier in a layer has been checked against a measurement. Forty cases on layers were searched again, from another seed and with twice the effort. In r²SCAN+rVV10, 76 bound states moved by 0.06 eV on average (5% of the binding), and three were lower by 0.2 to 0.9 eV. 126 reactions' tops moved by 0.15 eV (13% of their mean distance from the gas's level): 12 were lower by 0.2 to 1.3 eV, and 14 higher by 0.2 to 1.0. So the fastest rate at 250 °C moved over a hundredfold on 17 of 75 faces. Both searches share their potentials and their rules for sites, and can miss the same path. These are calculated steps on ideal slabs, and no forecast of whether or where a film grows, even where the methods agree. A rule that we built on such steps called 22 of 50 published cases of selective deposition rightly (44%), where always saying “no selectivity” gets 25."], "members": [{"member": "TiN(111), with a full layer of O in the places of the next N, and H on one O in three", "note": "It's held by a transfer of charge, with no bond, and so this depends on its coverage. Our oxidised TiN ends in a closed, ordered layer, in which each O is bonded to three Ti, with no terminal OH or open Ti. In r²SCAN+rVV10 at 250 °C, eight inhibitors reacted 3 to 26 decades more slowly on it than on our amorphous TiO₂, so a real, disordered oxide on TiN may be far more reactive.", "r²SCAN+rVV10": -0.92, "rev-vdW-DF2": -0.66, "optB88-vdW": -0.94}, {"member": "amorphous HfO₂ with 6.7 OH per nm²", "r²SCAN+rVV10": -0.39, "rev-vdW-DF2": -0.34, "optB88-vdW": -0.52, "HSE06-D3(BJ)": -0.49}, {"member": "amorphous SiO₂ with 4.1 OH per nm²", "r²SCAN+rVV10": -0.43, "rev-vdW-DF2": -0.34, "optB88-vdW": -0.51, "HSE06-D3(BJ)": -0.48, "ωB97M-V": -0.46}, {"member": "amorphous Ta₂O₅ with 4.7 OH per nm²", "r²SCAN+rVV10": -0.98, "rev-vdW-DF2": -0.81, "optB88-vdW": -0.98, "HSE06-D3(BJ)": -1.09, "ωB97M-V": -0.94}, {"member": "amorphous TiO₂ with 4.1 OH per nm²", "r²SCAN+rVV10": -1.34, "rev-vdW-DF2": -1.16, "optB88-vdW": -1.43, "HSE06-D3(BJ)": -1.6, "ωB97M-V": -1.37}, {"member": "amorphous WO₃ with 4.1 OH per nm² (a model of tungsten's native oxide)", "r²SCAN+rVV10": -0.73, "rev-vdW-DF2": -0.54, "optB88-vdW": -0.75, "HSE06-D3(BJ)": -0.74, "ωB97M-V": -0.74}, {"member": "bare C54-TiSi₂(001)", "r²SCAN+rVV10": -4.86, "rev-vdW-DF2": -4.36, "optB88-vdW": -4.5}, {"member": "bare Co(0001)", "r²SCAN+rVV10": -3.0, "rev-vdW-DF2": -2.53, "optB88-vdW": -2.67}, {"member": "bare Mo(110)", "note": "It binds more strongly beyond a barrier to its entry. It's held by a transfer of charge, with no bond, and so this depends on its coverage.", "r²SCAN+rVV10": -1.1, "rev-vdW-DF2": -0.94, "optB88-vdW": -1.18}, {"member": "bare Pt(111)", "r²SCAN+rVV10": -0.59, "rev-vdW-DF2": -0.44, "optB88-vdW": -0.62}, {"member": "bare Ru(0001)", "note": "It binds more strongly beyond a barrier to its entry. It's held by a transfer of charge, with no bond, and so this depends on its coverage.", "r²SCAN+rVV10": -1.01, "rev-vdW-DF2": -0.81, "optB88-vdW": -1.02}, {"member": "bare W(110)", "note": "It's held by a transfer of charge, with no bond, and so this depends on its coverage.", "r²SCAN+rVV10": -1.24, "rev-vdW-DF2": -1.04, "optB88-vdW": -1.3}, {"member": "bare cubic TaN(100), distorted", "note": "Our TaN(100) has only three planes, which may be too few. ", "r²SCAN+rVV10": -6.15, "rev-vdW-DF2": -5.41, "optB88-vdW": -5.65}, {"member": "hydroxylated monoclinic ZrO₂(-111), with 4.5 bridging OH per nm²", "r²SCAN+rVV10": -0.37, "rev-vdW-DF2": -0.19, "optB88-vdW": -0.38, "HSE06-D3(BJ)": -0.5, "ωB97M-V": -0.42}, {"member": "methylated amorphous SiO₂ (a model of SiOCH), with 2.8 Si–CH₃ and 1.4 OH per nm²", "r²SCAN+rVV10": -0.58, "rev-vdW-DF2": -0.43, "optB88-vdW": -0.56, "HSE06-D3(BJ)": -0.55, "ωB97M-V": -0.58}, {"member": "wurtzite CoO(0001) with 5.7 bridging OH per nm² (a model of cobalt's native oxide)", "note": "On the cobalt oxide, rev-vdW-DF2 and optB88-vdW nearly close the slab's gap (to 0.1 and 0.2 eV, against 0.9 in r²SCAN+rVV10 and 2.6 in HSE06-D3(BJ)), so their values there deserve less trust. For two layers' loss by heat they put the products 0.4 to 1.1 eV (18 to 36%) below r²SCAN+rVV10's, where HSE06-D3(BJ) put them 0.3 eV above.", "r²SCAN+rVV10": -0.59, "rev-vdW-DF2": -0.54, "optB88-vdW": -0.71, "HSE06-D3(BJ)": -0.31}], "agreement": {"margin": 0.1, "all methods": {"on_each_member's_sign": {"agree": 16, "disagree": 0}, "on_each_pair's_order": {"agree": 98, "disagree": 4, "too_close_to_tell": 18}}, "rev-vdW-DF2 against r²SCAN+rVV10": {"on_each_member's_sign": {"agree": 16, "disagree": 0}, "on_each_pair's_order": {"agree": 102, "disagree": 0, "too_close_to_tell": 18}, "mean_difference": 0.234, "mean_absolute_difference_as_percent_of_the_mean_size": 15.4, "mean_absolute_difference_in_changes_between_members_as_percent_of_their_mean_size": 11.7}, "optB88-vdW against r²SCAN+rVV10": {"on_each_member's_sign": {"agree": 16, "disagree": 0}, "on_each_pair's_order": {"agree": 105, "disagree": 0, "too_close_to_tell": 15}, "mean_difference": 0.035, "mean_absolute_difference_as_percent_of_the_mean_size": 7.7, "mean_absolute_difference_in_changes_between_members_as_percent_of_their_mean_size": 11.7}, "HSE06-D3(BJ) against r²SCAN+rVV10": {"on_each_member's_sign": {"agree": 8, "disagree": 0}, "on_each_pair's_order": {"agree": 18, "disagree": 3, "too_close_to_tell": 7}, "mean_difference": -0.0438, "mean_absolute_difference_as_percent_of_the_mean_size": 17.9, "mean_absolute_difference_in_changes_between_members_as_percent_of_their_mean_size": 46.3}, "ωB97M-V against r²SCAN+rVV10": {"on_each_member's_sign": {"agree": 6, "disagree": 0}, "on_each_pair's_order": {"agree": 14, "disagree": 0, "too_close_to_tell": 1}, "mean_difference": -0.0133, "mean_absolute_difference_as_percent_of_the_mean_size": 3.6, "mean_absolute_difference_in_changes_between_members_as_percent_of_their_mean_size": 8.4}}}, {"quantity": "the energy of the fastest reaction's top on the full layer, from the reactants, in eV"}, {"quantity": "the whole precursor's adsorption energy on the layer with one molecule missing, in eV", "methods_and_checks": ["Plane-wave PAW DFT on slabs in the DFT code. Learned potentials proposed the structures, r²SCAN+rVV10 converged them, and any other method is a single point on those. Energies have no zero-point terms. Each member has the fastest of its searched reactions, by transition-state theory at 250 °C and 10 Pa, so the sort can change along the series. A product can fall back until its by-product leaves, or until a further step uses it up, which is assumed to take a second. An H atom that splits off an arriving molecule on a metal is assumed not to return. The layer is one packing in a small periodic cell, on an ideal slab, and a missing molecule repeats in every cell. A real layer has a range of gaps, and boundaries and dirt, and can spread aside to make room. A co-reactant can also change it, as by hydrolysing a silane's remaining ligands. So these numbers don't say whether a real film grows. No barrier in a layer has been checked against a measurement. Forty cases on layers were searched again, from another seed and with twice the effort. In r²SCAN+rVV10, 76 bound states moved by 0.06 eV on average (5% of the binding), and three were lower by 0.2 to 0.9 eV. 126 reactions' tops moved by 0.15 eV (13% of their mean distance from the gas's level): 12 were lower by 0.2 to 1.3 eV, and 14 higher by 0.2 to 1.0. So the fastest rate at 250 °C moved over a hundredfold on 17 of 75 faces. Both searches share their potentials and their rules for sites, and can miss the same path. These are calculated steps on ideal slabs, and no forecast of whether or where a film grows, even where the methods agree. A rule that we built on such steps called 22 of 50 published cases of selective deposition rightly (44%), where always saying “no selectivity” gets 25."], "members": [{"member": "TiN(111), with a full layer of O in the places of the next N, and H on one O in three", "note": "No sound bound state of the whole precursor was found. Our oxidised TiN ends in a closed, ordered layer, in which each O is bonded to three Ti, with no terminal OH or open Ti. In r²SCAN+rVV10 at 250 °C, eight inhibitors reacted 3 to 26 decades more slowly on it than on our amorphous TiO₂, so a real, disordered oxide on TiN may be far more reactive."}, {"member": "amorphous HfO₂ with 6.7 OH per nm²", "r²SCAN+rVV10": -1.52, "rev-vdW-DF2": -1.27, "optB88-vdW": -1.56, "HSE06-D3(BJ)": -1.64, "ωB97M-V": -1.52}, {"member": "amorphous SiO₂ with 4.1 OH per nm²", "r²SCAN+rVV10": -0.84, "rev-vdW-DF2": -0.66, "optB88-vdW": -0.93, "HSE06-D3(BJ)": -0.88, "ωB97M-V": -0.86}, {"member": "amorphous Ta₂O₅ with 4.7 OH per nm²", "r²SCAN+rVV10": -1.18, "rev-vdW-DF2": -0.98, "optB88-vdW": -1.18, "HSE06-D3(BJ)": -1.31, "ωB97M-V": -1.2}, {"member": "amorphous TiO₂ with 4.1 OH per nm²", "r²SCAN+rVV10": -1.25, "rev-vdW-DF2": -0.96, "optB88-vdW": -1.21, "HSE06-D3(BJ)": -1.47, "ωB97M-V": -1.3}, {"member": "amorphous WO₃ with 4.1 OH per nm² (a model of tungsten's native oxide)", "r²SCAN+rVV10": -0.9, "rev-vdW-DF2": -0.73, "optB88-vdW": -0.92, "HSE06-D3(BJ)": -0.89, "ωB97M-V": -0.65}, {"member": "bare C54-TiSi₂(001)", "r²SCAN+rVV10": -5.08, "rev-vdW-DF2": -4.62, "optB88-vdW": -4.73}, {"member": "bare Co(0001)", "r²SCAN+rVV10": -2.88, "rev-vdW-DF2": -2.34, "optB88-vdW": -2.4}, {"member": "bare Mo(110)", "r²SCAN+rVV10": -5.41, "rev-vdW-DF2": -4.88, "optB88-vdW": -4.97}, {"member": "bare Pt(111)", "r²SCAN+rVV10": -2.02, "rev-vdW-DF2": -1.5, "optB88-vdW": -1.56}, {"member": "bare Ru(0001)", "r²SCAN+rVV10": -3.42, "rev-vdW-DF2": -2.89, "optB88-vdW": -2.95}, {"member": "bare W(110)", "note": "No sound bound state of the whole precursor was found, but a pose reacted as DFT relaxed it."}, {"member": "bare cubic TaN(100), distorted", "note": "Our TaN(100) has only three planes, which may be too few. ", "r²SCAN+rVV10": -6.48, "rev-vdW-DF2": -5.7, "optB88-vdW": -5.9}, {"member": "hydroxylated monoclinic ZrO₂(-111), with 4.5 bridging OH per nm²", "r²SCAN+rVV10": -2.51, "rev-vdW-DF2": -2.08, "optB88-vdW": -2.33, "HSE06-D3(BJ)": -2.69, "ωB97M-V": -2.65}, {"member": "wurtzite CoO(0001) with 5.7 bridging OH per nm² (a model of cobalt's native oxide)", "note": "On the cobalt oxide, rev-vdW-DF2 and optB88-vdW nearly close the slab's gap (to 0.1 and 0.2 eV, against 0.9 in r²SCAN+rVV10 and 2.6 in HSE06-D3(BJ)), so their values there deserve less trust. For two layers' loss by heat they put the products 0.4 to 1.1 eV (18 to 36%) below r²SCAN+rVV10's, where HSE06-D3(BJ) put them 0.3 eV above.", "r²SCAN+rVV10": -2.82, "rev-vdW-DF2": -2.48, "optB88-vdW": -2.73, "HSE06-D3(BJ)": -2.79}], "agreement": {"margin": 0.1, "all methods": {"on_each_member's_sign": {"agree": 13, "disagree": 0}, "on_each_pair's_order": {"agree": 72, "disagree": 0, "too_close_to_tell": 6}}, "rev-vdW-DF2 against r²SCAN+rVV10": {"on_each_member's_sign": {"agree": 13, "disagree": 0}, "on_each_pair's_order": {"agree": 75, "disagree": 0, "too_close_to_tell": 3}, "mean_difference": 0.402, "mean_absolute_difference_as_percent_of_the_mean_size": 14.4, "mean_absolute_difference_in_changes_between_members_as_percent_of_their_mean_size": 10.0}, "optB88-vdW against r²SCAN+rVV10": {"on_each_member's_sign": {"agree": 13, "disagree": 0}, "on_each_pair's_order": {"agree": 73, "disagree": 0, "too_close_to_tell": 5}, "mean_difference": 0.226, "mean_absolute_difference_as_percent_of_the_mean_size": 8.9, "mean_absolute_difference_in_changes_between_members_as_percent_of_their_mean_size": 13.4}, "HSE06-D3(BJ) against r²SCAN+rVV10": {"on_each_member's_sign": {"agree": 7, "disagree": 0}, "on_each_pair's_order": {"agree": 18, "disagree": 0, "too_close_to_tell": 3}, "mean_difference": -0.0929, "mean_absolute_difference_as_percent_of_the_mean_size": 6.6, "mean_absolute_difference_in_changes_between_members_as_percent_of_their_mean_size": 12.8}, "ωB97M-V against r²SCAN+rVV10": {"on_each_member's_sign": {"agree": 6, "disagree": 0}, "on_each_pair's_order": {"agree": 13, "disagree": 0, "too_close_to_tell": 2}, "mean_difference": 0.00333, "mean_absolute_difference_as_percent_of_the_mean_size": 5.9, "mean_absolute_difference_in_changes_between_members_as_percent_of_their_mean_size": 20.4}}}, {"quantity": "the energy of the fastest reaction's top on the layer with one molecule missing, from the reactants, in eV"}]}